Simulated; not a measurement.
{"property": "how strain changes a point defect's energies", "host": "monoclinic HfO2", "formula": "HfO2", "defect": "S on a site of O paired with Sc on a site of Hf", "symbol": "S_O–Sc_Hf", "method": "Plane-wave PAW DFT, in a supercell of 144 sites with one k-point away from Γ, Gaussian smearing of 0.01 eV and no symmetry, at 0 K and without vibrations, dispersion or spin–orbit coupling. Each charge starts from its own lowest site, structure and spin, which a search of many sites, rebonded shapes and random moves had found in r²SCAN and HSE06, without strain and with an older build. HSE06 relaxed the atoms to 0.005 eV/Å without strain, and to 0.01 at each strain of the series. DD-r²SCAN and r²SCAN each moved the atoms again, without strain. Each method has its own lattice and elastic constants, and its cutoff's middle is 510 eV in HSE06, 570 eV in DD-r²SCAN and 570 eV in r²SCAN. DD-r²SCAN is a dielectric-dependent global hybrid on r²SCAN, whose 22.0% of exact exchange is the inverse of r²SCAN's optical permittivity. Each relaxed cell was searched for lower electronic states. A strained one starts from the unstrained structure and magnetic order, so another form may come lower under strain. Dipoles come from the stress less the perfect supercell's, averaged over the defect's own symmetry. Charged formation energies have Kumagai and Oba's correction, with r²SCAN's static permittivity and its slope in the strain. Their dipoles take the band edge's own slope, in place of the program's estimated offset.", "known_error": "Against measurements, and as a share of their mean size, HSE06 missed the volumes of 12 dopants in Si, Ge, GaAs and diamond by 20% on average, the pressure shifts of 16 levels in Si, Ge, GaAs and InP by 19%, and the traceless dipoles of 6 defects in Si and diamond by 26%, with every clear sign right. Most of those levels' shifts are largely the band's own. No other host was checked, and so no oxide or nitride.", "definitions": "Strain and stress are positive in tension. The conventional cell's a lies along x and its b in the plane of x and y, and tensors are listed as xx, yy, zz, yz, xz and xy. The elastic dipole is minus the formation energy's slope in the strain, with the atoms' chemical potentials fixed. The relaxation volume is that energy's slope in the pressure, where 1 Å³ is 6.24 meV/GPa. It's the crystal's change of volume at a fixed number of sites. An atom's listed neighbours are only its nearest, and may leave out bonds that are over about a tenth longer. A charged defect's values depend on where its electrons go, and have the Fermi level tied to the valence band's top unless they name the conduction band. Where a strain splits either edge, dipoles and slopes take its mean, while the series takes the highest valence state and the lowest conduction one. Under biaxial strain the crystal is a film on the named plane with a free face, and under uniaxial stress a bar along the named direction with free sides, both by linear elasticity. The values hold only for the printed form and its copies under the host's symmetry. Any form on an unlike site or along an unlike bond wasn't strained, though it can lie close in energy and have slopes of the other sign.", "notes": ["By the search it can also take the charge +5 and +7, at which it wasn't strained."], "host_crystal": {"space_group": "P2_1/c", "a_b_c_Å": {"HSE06": [5.127, 5.174, 5.302], "DD-r²SCAN": [5.102, 5.164, 5.274], "r²SCAN": [5.113, 5.182, 5.295]}, "β_in_HSE06_degrees": 99.6, "volume_per_atom_Å3": {"HSE06": 11.56, "DD-r²SCAN": 11.42, "r²SCAN": 11.53}, "bulk_modulus_GPa": {"HSE06": 209, "DD-r²SCAN": 202, "r²SCAN": 195}, "elastic_constants_in_HSE06_GPa": {"C11": 358, "C12": 180, "C13": 107, "C15": 45, "C22": 421, "C23": 174, "C25": -9, "C33": 305, "C35": 2, "C44": 97, "C46": -11, "C55": 101, "C66": 141}, "band_gap_eV": {"HSE06": 5.72, "DD-r²SCAN": 6.59, "r²SCAN": 4.59}, "gap_under_pressure_meV_per_GPa": {"HSE06": 0.4, "DD-r²SCAN": 7.8, "r²SCAN": 5.4}, "dipole_to_add_per_unit_charge_for_the_conduction_band_in_HSE06_eV": [0.9, 1.7, -2.1, 0.0, -2.7, 0.0]}, "states": [{"charge": 3, "net_spin_μB": 0, "structure_in_HSE06": {"point_group_within_0.1_Å": "1", "in_words": "One Sc has 5 O at 2.01 to 2.16 Å, 1 O at 2.40 Å and 1 S at 2.48 Å, and lies 0.44 Å from a site of Hf, which in the perfect crystal has 7 neighbours at a mean 2.15 Å. One S lies between the sites, with 2 O at 1.62 to 1.63 Å. A site of O, which in the perfect crystal has 3 neighbours at a mean 2.08 Å, is empty, with 2 Hf at 2.27 Å and 1 Sc at 2.41 Å from its middle. The host's other largest moves are O by 0.58 Å and O by 0.41 Å.", "nearest_atoms_Å": ["Sc -1.42 -0.33 0.37", "S 0.69 -0.37 -0.96", "O 0.56 -0.81 -2.52", "O 0.30 -1.83 -0.38", "O -2.70 -1.54 1.33", "O -2.16 1.19 1.52", "O -1.76 1.14 -1.13", "O 2.67 1.13 1.34", "O -0.26 -0.92 2.03", "O -2.12 -1.46 -1.33", "Hf 2.03 2.40 -0.25", "Hf 1.46 -0.04 2.59"]}, "Bader_charges_and_volumes_in_HSE06": "Sc +2.10 e and 8.3 Å³; S +1.12 e and 13.4 Å³; the perfect host's Hf +2.77 e and 9.8 Å³; the perfect host's O -1.39 e and 12.5 Å³", "elastic_dipole_eV": {"HSE06": [8.0, 19.7, 6.5, 0.6, 2.2, -0.6], "DD-r²SCAN": [6.4, 20.0, 2.7, 0.6, 2.7, -0.7], "r²SCAN": [7.4, 19.1, 3.6, 0.6, 2.5, -0.7]}, "relaxation_volume_Å3": {"HSE06": 6.4, "DD-r²SCAN": 3.6, "r²SCAN": 4.6}, "relaxation_volume_with_the_Fermi_level_at_the_conduction_band_Å3": {"HSE06": 6.6, "DD-r²SCAN": 7.3, "r²SCAN": 7.2}, "slopes_of_the_formation_energy": {"meV_per_%_of_biaxial_strain": {"(0 0 1)": {"HSE06": -210, "DD-r²SCAN": -230, "r²SCAN": -223}}, "meV_per_%_of_strain_under_uniaxial_stress": {"[1 0 0]": {"HSE06": 14, "DD-r²SCAN": 32, "r²SCAN": 18}}}}, {"charge": 1, "net_spin_μB": 0, "structure_in_HSE06": {"point_group_within_0.1_Å": "1", "in_words": "One Sc has 3 O at 2.02 to 2.08 Å, 3 O at 2.25 to 2.28 Å and 1 S at 2.46 Å, and lies 0.31 Å from a site of Hf, which in the perfect crystal has 7 neighbours at a mean 2.15 Å. One S lies between the sites, with 1 O at 1.68 Å. A site of O, which in the perfect crystal has 3 neighbours at a mean 2.08 Å, is empty, with 2 Hf at 2.25 to 2.31 Å and 1 Sc at 2.33 Å from its middle.", "nearest_atoms_Å": ["Sc -0.81 1.31 0.05", "S 0.29 -0.82 0.57", "O 0.20 0.30 1.81", "O -1.38 2.60 -1.39", "O -1.79 2.63 1.27", "O 1.09 2.10 0.33", "O -1.67 0.02 -1.58", "Hf -0.28 -1.17 -2.64", "O -2.30 -0.05 1.11", "Hf 2.50 -1.62 -0.33"]}, "Bader_charges_and_volumes_in_HSE06": "Sc +2.11 e and 8.5 Å³; S -0.10 e and 17.3 Å³", "elastic_dipole_eV": {"HSE06": [10.6, 13.5, 4.0, -1.5, 2.7, -1.4], "DD-r²SCAN": [11.2, 14.0, 4.0, -1.8, 2.8, -1.6], "r²SCAN": [11.2, 13.6, 4.1, -1.7, 2.6, -1.2]}, "relaxation_volume_Å3": {"HSE06": 5.6, "DD-r²SCAN": 5.5, "r²SCAN": 5.8}, "relaxation_volume_with_the_Fermi_level_at_the_conduction_band_Å3": {"HSE06": 5.7, "DD-r²SCAN": 6.7, "r²SCAN": 6.7}, "slopes_of_the_formation_energy": {"meV_per_%_of_biaxial_strain": {"(0 0 1)": {"HSE06": -195, "DD-r²SCAN": -207, "r²SCAN": -200}}, "meV_per_%_of_strain_under_uniaxial_stress": {"[1 0 0]": {"HSE06": -36, "DD-r²SCAN": -39, "r²SCAN": -41}}}}, {"charge": -1, "net_spin_μB": 0, "structure_in_HSE06": {"point_group_within_0.1_Å": "1", "in_words": "One Sc has 3 O at 2.02 to 2.08 Å, 2 O at 2.24 Å and 1 S at 2.35 Å, and lies 0.37 Å from a site of Hf, which in the perfect crystal has 7 neighbours at a mean 2.15 Å. One S has 1 Sc at 2.35 Å, 2 Hf at 2.38 to 2.52 Å, 4 O at 2.72 to 2.85 Å and 1 Hf at 3.08 Å, and lies 0.66 Å from a site of O, which in the perfect crystal has 3 neighbours at a mean 2.08 Å. The host's other largest moves are O by 0.43 Å and O by 0.30 Å.", "nearest_atoms_Å": ["Sc -0.51 -1.05 0.18", "S 0.51 1.03 -0.20", "O 1.33 -1.88 0.35", "O -1.59 -2.42 1.27", "O -1.10 -2.27 -1.40", "O -2.07 0.31 1.03", "O 0.21 -0.35 2.19", "Hf 2.71 1.94 -0.40", "Hf 0.03 1.44 -2.64", "O -1.61 0.34 -1.75", "O 1.51 3.56 0.22", "O -1.07 3.04 -1.46", "Hf -0.80 1.34 2.56"]}, "Bader_charges_and_volumes_in_HSE06": "Sc +2.10 e and 8.3 Å³; S -1.19 e and 20.9 Å³", "elastic_dipole_eV": {"HSE06": [13.7, 17.0, 0.6, -4.4, 3.4, 6.2], "DD-r²SCAN": [14.2, 16.9, 0.7, -4.2, 3.5, 6.6], "r²SCAN": [13.6, 16.5, 0.6, -3.9, 3.3, 6.3]}, "relaxation_volume_Å3": {"HSE06": 5.6, "DD-r²SCAN": 5.0, "r²SCAN": 5.1}, "relaxation_volume_with_the_Fermi_level_at_the_conduction_band_Å3": {"HSE06": 5.5, "DD-r²SCAN": 3.8, "r²SCAN": 4.3}, "slopes_of_the_formation_energy": {"meV_per_%_of_biaxial_strain": {"(0 0 1)": {"HSE06": -290, "DD-r²SCAN": -295, "r²SCAN": -284}}, "meV_per_%_of_strain_under_uniaxial_stress": {"[1 0 0]": {"HSE06": -55, "DD-r²SCAN": -55, "r²SCAN": -53}}}}], "levels": [{"transition": "(+3/+1)", "notes": ["These charges' lowest forms are different centres, on unlike sites, along unlike axes or with their parts exchanged. So this level and its shifts hold only if the defect can move from one to the other."], "above_the_valence_band_eV": {"HSE06": 1.72, "DD-r²SCAN": 2.1, "r²SCAN": 0.91}, "growth_of_its_distance_from_the_valence_band_meV_per_GPa": {"HSE06": -2, "DD-r²SCAN": 6, "r²SCAN": 4}, "growth_of_its_distance_from_the_conduction_band_meV_per_GPa": {"HSE06": 3, "DD-r²SCAN": 2, "r²SCAN": 2}}, {"transition": "(+1/-1)", "above_the_valence_band_eV": {"HSE06": 2.37, "DD-r²SCAN": 2.75, "r²SCAN": 1.56}, "growth_of_its_distance_from_the_valence_band_meV_per_GPa": {"HSE06": 0, "DD-r²SCAN": -1, "r²SCAN": -2}, "growth_of_its_distance_from_the_conduction_band_meV_per_GPa": {"HSE06": 1, "DD-r²SCAN": 9, "r²SCAN": 7}}], "agreement_of_the_methods": "Each of the defect's volumes and slopes has 3 methods. Of the 14 that aren't close to zero, they differ on the sign of 1 (the shift of (+3/+1) from the valence band), and their range is a median 11% of the largest size. They differ on the order of the charges' volumes.", "series_in_HSE06": {"hydrostatic_pressure": {"volume_change_%": [-1.5, 0.0, 1.5], "pressure_GPa": [3.05, 0.0, -3.16], "band_gap_eV": [5.732, 5.718, 5.723], "charge_+3": {"change_in_formation_energy_meV": [92, 0, -156], "the_same_at_the_conduction_band_meV": [133, 0, -142], "mean_distance_from_Sc_to_its_5_nearest_O_Å": [2.081, 2.091, 2.101], "mean_distance_from_S_to_its_2_nearest_O_Å": [1.62, 1.622, 1.624]}, "charge_+1": {"change_in_formation_energy_meV": [107, 0, -117], "the_same_at_the_conduction_band_meV": [120, 0, -112], "mean_distance_from_Sc_to_its_4_nearest_O_Å": [2.088, 2.101, 2.115], "mean_distance_from_S_to_its_1_nearest_O_Å": [1.677, 1.678, 1.679]}, "charge_-1": {"change_in_formation_energy_meV": [100, 0, -122], "mean_distance_from_Sc_to_its_5_nearest_O_Å": [2.13, 2.128, 2.126], "mean_distance_from_S_to_its_1_nearest_Sc_Å": [2.35, 2.354, 2.357]}, "(+3/+1)_between_different_centres_above_the_valence_band_eV": [1.727, 1.72, 1.74], "(+1/-1)_above_the_valence_band_eV": [2.37, 2.373, 2.371]}, "biaxial_strain_on_(0 0 1)": {"strain_%": [-2.0, -1.0, 0.0, 1.0, 2.0], "stress_GPa": [-8.91, -4.41, 0.0, 4.24, 8.28], "volume_change_per_unit_strain": 1.08, "band_gap_eV": [5.882, 5.782, 5.718, 5.67, 5.63], "rise_of_the_valence_top_beyond_its_mean_slope_meV": [-37, -8, 0, -7, -28], "charge_+3": {"change_in_formation_energy_meV": [288, 177, 0, -234, -522], "the_same_at_the_conduction_band_meV": [779, 368, 0, -379, -787], "mean_distance_from_Sc_to_its_5_nearest_O_Å": [2.088, 2.089, 2.091, 2.093, 2.094], "mean_distance_from_S_to_its_2_nearest_O_Å": [1.621, 1.622, 1.622, 1.622, 1.622]}, "charge_+1": {"change_in_formation_energy_meV": [377, 191, 0, -198, -404], "the_same_at_the_conduction_band_meV": [541, 255, 0, -246, -492], "mean_distance_from_Sc_to_its_4_nearest_O_Å": [2.086, 2.093, 2.101, 2.109, 2.118], "mean_distance_from_S_to_its_1_nearest_O_Å": [1.673, 1.676, 1.678, 1.68, 1.681]}, "charge_-1": {"change_in_formation_energy_meV": [633, 302, 0, -283, -551], "mean_distance_from_Sc_to_its_5_nearest_O_Å": [2.101, 2.115, 2.128, 2.138, 2.147], "mean_distance_from_S_to_its_1_nearest_Sc_Å": [2.312, 2.333, 2.354, 2.375, 2.397]}, "(+3/+1)_between_different_centres_above_the_valence_band_eV": [1.764, 1.727, 1.72, 1.738, 1.779], "(+1/-1)_above_the_valence_band_eV": [2.502, 2.429, 2.373, 2.331, 2.3]}, "uniaxial_stress_along_[1 0 0]": {"strain_%": [-1.0, 0.0, 1.0], "stress_GPa": [-2.48, 0.0, 2.59], "volume_change_per_unit_strain": 0.49, "band_gap_eV": [5.737, 5.718, 5.7], "charge_+3": {"change_in_formation_energy_meV": [-23, 0, 5], "the_same_at_the_conduction_band_meV": [33, 0, -50], "mean_distance_from_Sc_to_its_5_nearest_O_Å": [2.091, 2.091, 2.091], "mean_distance_from_S_to_its_2_nearest_O_Å": [1.618, 1.622, 1.627]}, "charge_+1": {"change_in_formation_energy_meV": [36, 0, -38], "the_same_at_the_conduction_band_meV": [55, 0, -57], "mean_distance_from_Sc_to_its_4_nearest_O_Å": [2.096, 2.101, 2.106], "mean_distance_from_S_to_its_1_nearest_O_Å": [1.677, 1.678, 1.679]}, "charge_-1": {"change_in_formation_energy_meV": [51, 0, -58], "mean_distance_from_Sc_to_its_5_nearest_O_Å": [2.13, 2.128, 2.126], "mean_distance_from_S_to_its_1_nearest_Sc_Å": [2.354, 2.354, 2.354]}, "(+3/+1)_between_different_centres_above_the_valence_band_eV": [1.749, 1.72, 1.698], "(+1/-1)_above_the_valence_band_eV": [2.381, 2.373, 2.364]}}, "run_times": ["HSE06 relaxation and search for lower states of the perfect supercell, in the DFT code (144 atoms): 42 s on one H200.", "HSE06 relaxation and search for lower states, in the DFT code, 3 runs (144 atoms): 44 to 56 s each on one H100.", "HSE06 relaxations and searches for lower states under strain of the perfect supercell, in the DFT code, 2 runs (144 atoms): 76 to 92 s each on one H200.", "HSE06 relaxations and searches for lower states under strain of the perfect supercell, in the DFT code (144 atoms): 138 s on one H100.", "HSE06 relaxations and searches for lower states under strain, in the DFT code, 3 runs (144 atoms): 286 to 341 s each on one H100.", "DD-r²SCAN relaxation and search for lower states of the perfect supercell, in the DFT code (144 atoms): 56 s on one H200.", "DD-r²SCAN relaxation and search for lower states, in the DFT code, 3 runs (144 atoms): 61 to 74 s each on one H100.", "r²SCAN relaxation and search for lower states of the perfect supercell, in the DFT code (144 atoms): 178 s on 16 vCPUs (AMD EPYC).", "r²SCAN relaxation and search for lower states, in the DFT code, 3 runs (144 atoms): 270 to 285 s each on 16 vCPUs (Intel Xeon 6975P-C)."]}